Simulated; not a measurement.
{"series": "Diffusion of Si along grain boundaries of Ta (bcc)", "what_changes": "the boundary", "about": "These values are gathered from the members' own records, and the series may have further members that aren't given here. A pair of members is compared in the methods that have both. The methods disagree on it if two put it in opposite orders, each by more than any stated margin, and it's otherwise too close to tell if one is within that margin. Signs are counted likewise. A percentage is null where the mean size is within the margin. Agreement between methods doesn't show that they're right.", "quantities": [{"quantity": "activation energy in the easiest direction, in eV", "methods_and_checks": ["r²SCAN forms and saddles in the DFT code, from a learned potential's search, with the other methods as single points on those structures, scaled to their own lattices. They're at 0 K, with one defect in a small periodic cell. Each activation energy counts from the lowest state in its own cell, so a boundary that binds the mover can have a higher one than the crystal and still carry more. H, B, C, N and O were made to travel only as interstitials. This sort missed its lab check, of activation energies in metals. Differences between guests in one metal were off by 0.41 eV, or 148% of their measured size. Differences between metals' self-diffusion were off by 0.50 eV, or 54% of their measured size. Most guests' measurements are of the triple product, which includes segregation, and were compared with the route's top over the guest in the perfect crystal. The median of three of our higher-energy boundaries stood for a polycrystal. Each was taken in its easiest direction, though a real polycrystal needs the harder ones too."], "members": [{"member": "Σ3 (112)[1-10] symmetric tilt boundary", "note": "For Si in place of Ta, with one Ta vacancy, at the boundary: at its highest point in either direction the two sides have sheared by 0.6 Å, which one defect couldn't do to a wide boundary, so that barrier may depend on the cell's width.", "r²SCAN": 3.06, "PBEsol": 3.2, "RPBE": 2.9}, {"member": "Σ3 (111)[1-10] symmetric tilt boundary", "note": "For Si as an interstitial, or on a site beside an interstitial Ta atom, at the boundary: the host can rebuild around it into a structure that is 5.21 eV lower in r²SCAN, at the relaxations' settings. That was set aside, so its forms here are only metastable, and a route through rebuilt ones might have a lower top. For Si as an interstitial, or on a site beside an interstitial Ta atom, at the boundary: its highest hop along [1-10] moves 5 atoms at once, by 8.0 Å in all, in a cell only 9.3 Å wide, so its barrier may depend on that width.", "r²SCAN": 2.78, "PBEsol": 2.72, "RPBE": 2.53}, {"member": "Σ5 (310)[001] symmetric tilt boundary", "note": "For Si in place of Ta, with one Ta vacancy, at the boundary: at its highest point in either direction the two sides have sheared by 0.4 Å, which one defect couldn't do to a wide boundary, so that barrier may depend on the cell's width.", "r²SCAN": 2.25, "PBEsol": 2.22, "RPBE": 2.09}], "agreement": {"margin": 0.05, "all methods": {"on_each_member's_sign": {"agree": 3, "disagree": 0}, "on_each_pair's_order": {"agree": 3, "disagree": 0}}, "PBEsol against r²SCAN": {"on_each_member's_sign": {"agree": 3, "disagree": 0}, "on_each_pair's_order": {"agree": 3, "disagree": 0}, "mean_difference": 0.0167, "mean_absolute_difference_as_percent_of_the_mean_size": 2.8, "mean_absolute_difference_in_changes_between_members_as_percent_of_their_mean_size": 24.7}, "RPBE against r²SCAN": {"on_each_member's_sign": {"agree": 3, "disagree": 0}, "on_each_pair's_order": {"agree": 3, "disagree": 0}, "mean_difference": -0.19, "mean_absolute_difference_as_percent_of_the_mean_size": 7.0, "mean_absolute_difference_in_changes_between_members_as_percent_of_their_mean_size": 11.1}}}, {"quantity": "segregation energy of the lowest state, in eV (negative where it's bound)", "methods_and_checks": ["r²SCAN forms and saddles in the DFT code, from a learned potential's search, with the other methods as single points on those structures, scaled to their own lattices. They're at 0 K, with one defect in a small periodic cell. Each activation energy counts from the lowest state in its own cell, so a boundary that binds the mover can have a higher one than the crystal and still carry more. H, B, C, N and O were made to travel only as interstitials. This sort missed its lab check, of activation energies in metals. Differences between guests in one metal were off by 0.41 eV, or 148% of their measured size. Differences between metals' self-diffusion were off by 0.50 eV, or 54% of their measured size. Most guests' measurements are of the triple product, which includes segregation, and were compared with the route's top over the guest in the perfect crystal. The median of three of our higher-energy boundaries stood for a polycrystal. Each was taken in its easiest direction, though a real polycrystal needs the harder ones too."], "members": [{"member": "Σ3 (112)[1-10] symmetric tilt boundary", "note": "For Si in place of Ta, with one Ta vacancy, at the boundary: at its highest point in either direction the two sides have sheared by 0.6 Å, which one defect couldn't do to a wide boundary, so that barrier may depend on the cell's width.", "r²SCAN": -0.22, "PBEsol": -0.22, "RPBE": -0.22}, {"member": "Σ3 (111)[1-10] symmetric tilt boundary", "note": "For Si as an interstitial, or on a site beside an interstitial Ta atom, at the boundary: the host can rebuild around it into a structure that is 5.21 eV lower in r²SCAN, at the relaxations' settings. That was set aside, so its forms here are only metastable, and a route through rebuilt ones might have a lower top. For Si as an interstitial, or on a site beside an interstitial Ta atom, at the boundary: its highest hop along [1-10] moves 5 atoms at once, by 8.0 Å in all, in a cell only 9.3 Å wide, so its barrier may depend on that width.", "r²SCAN": -1.7, "PBEsol": -1.63, "RPBE": -1.62}, {"member": "Σ5 (310)[001] symmetric tilt boundary", "note": "For Si in place of Ta, with one Ta vacancy, at the boundary: at its highest point in either direction the two sides have sheared by 0.4 Å, which one defect couldn't do to a wide boundary, so that barrier may depend on the cell's width.", "r²SCAN": -1.18, "PBEsol": -1.23, "RPBE": -1.17}], "agreement": {"margin": 0.05, "all methods": {"on_each_member's_sign": {"agree": 3, "disagree": 0}, "on_each_pair's_order": {"agree": 3, "disagree": 0}}, "PBEsol against r²SCAN": {"on_each_member's_sign": {"agree": 3, "disagree": 0}, "on_each_pair's_order": {"agree": 3, "disagree": 0}, "mean_difference": 0.00667, "mean_absolute_difference_as_percent_of_the_mean_size": 3.9, "mean_absolute_difference_in_changes_between_members_as_percent_of_their_mean_size": 8.1}, "RPBE against r²SCAN": {"on_each_member's_sign": {"agree": 3, "disagree": 0}, "on_each_pair's_order": {"agree": 3, "disagree": 0}, "mean_difference": 0.03, "mean_absolute_difference_as_percent_of_the_mean_size": 2.9, "mean_absolute_difference_in_changes_between_members_as_percent_of_their_mean_size": 5.4}}}, {"quantity": "activation energy in the easiest direction less the perfect crystal's, in eV", "methods_and_checks": ["r²SCAN forms and saddles in the DFT code, from a learned potential's search, with the other methods as single points on those structures, scaled to their own lattices. They're at 0 K, with one defect in a small periodic cell. Each activation energy counts from the lowest state in its own cell, so a boundary that binds the mover can have a higher one than the crystal and still carry more. H, B, C, N and O were made to travel only as interstitials. This sort missed its lab check, of activation energies in metals. Differences between guests in one metal were off by 0.41 eV, or 148% of their measured size. Differences between metals' self-diffusion were off by 0.50 eV, or 54% of their measured size. Most guests' measurements are of the triple product, which includes segregation, and were compared with the route's top over the guest in the perfect crystal. The median of three of our higher-energy boundaries stood for a polycrystal. Each was taken in its easiest direction, though a real polycrystal needs the harder ones too."], "members": [{"member": "Σ3 (112)[1-10] symmetric tilt boundary", "note": "For Si in place of Ta, with one Ta vacancy, at the boundary: at its highest point in either direction the two sides have sheared by 0.6 Å, which one defect couldn't do to a wide boundary, so that barrier may depend on the cell's width.", "r²SCAN": -0.23, "PBEsol": -0.2, "RPBE": -0.23}, {"member": "Σ3 (111)[1-10] symmetric tilt boundary", "note": "For Si as an interstitial, or on a site beside an interstitial Ta atom, at the boundary: the host can rebuild around it into a structure that is 5.21 eV lower in r²SCAN, at the relaxations' settings. That was set aside, so its forms here are only metastable, and a route through rebuilt ones might have a lower top. For Si as an interstitial, or on a site beside an interstitial Ta atom, at the boundary: its highest hop along [1-10] moves 5 atoms at once, by 8.0 Å in all, in a cell only 9.3 Å wide, so its barrier may depend on that width.", "r²SCAN": -0.51, "PBEsol": -0.68, "RPBE": -0.61}, {"member": "Σ5 (310)[001] symmetric tilt boundary", "note": "For Si in place of Ta, with one Ta vacancy, at the boundary: at its highest point in either direction the two sides have sheared by 0.4 Å, which one defect couldn't do to a wide boundary, so that barrier may depend on the cell's width.", "r²SCAN": -1.04, "PBEsol": -1.18, "RPBE": -1.04}], "agreement": {"margin": 0.05, "all methods": {"on_each_member's_sign": {"agree": 3, "disagree": 0}, "on_each_pair's_order": {"agree": 3, "disagree": 0}}, "PBEsol against r²SCAN": {"on_each_member's_sign": {"agree": 3, "disagree": 0}, "on_each_pair's_order": {"agree": 3, "disagree": 0}, "mean_difference": -0.0933, "mean_absolute_difference_as_percent_of_the_mean_size": 19.1, "mean_absolute_difference_in_changes_between_members_as_percent_of_their_mean_size": 24.7}, "RPBE against r²SCAN": {"on_each_member's_sign": {"agree": 3, "disagree": 0}, "on_each_pair's_order": {"agree": 3, "disagree": 0}, "mean_difference": -0.0333, "mean_absolute_difference_as_percent_of_the_mean_size": 5.6, "mean_absolute_difference_in_changes_between_members_as_percent_of_their_mean_size": 12.3}}}, {"quantity": "activation energy of that mover's dilute flux in the easiest direction less the perfect crystal's, in eV (with the segregation energy counted)", "methods_and_checks": ["r²SCAN forms and saddles in the DFT code, from a learned potential's search, with the other methods as single points on those structures, scaled to their own lattices. They're at 0 K, with one defect in a small periodic cell. Each activation energy counts from the lowest state in its own cell, so a boundary that binds the mover can have a higher one than the crystal and still carry more. H, B, C, N and O were made to travel only as interstitials. This sort missed its lab check, of activation energies in metals. Differences between guests in one metal were off by 0.41 eV, or 148% of their measured size. Differences between metals' self-diffusion were off by 0.50 eV, or 54% of their measured size. Most guests' measurements are of the triple product, which includes segregation, and were compared with the route's top over the guest in the perfect crystal. The median of three of our higher-energy boundaries stood for a polycrystal. Each was taken in its easiest direction, though a real polycrystal needs the harder ones too."], "members": [{"member": "Σ3 (112)[1-10] symmetric tilt boundary", "note": "For Si in place of Ta, with one Ta vacancy, at the boundary: at its highest point in either direction the two sides have sheared by 0.6 Å, which one defect couldn't do to a wide boundary, so that barrier may depend on the cell's width.", "r²SCAN": -0.45, "PBEsol": -0.42, "RPBE": -0.45}, {"member": "Σ3 (111)[1-10] symmetric tilt boundary", "note": "For Si as an interstitial, or on a site beside an interstitial Ta atom, at the boundary: the host can rebuild around it into a structure that is 5.21 eV lower in r²SCAN, at the relaxations' settings. That was set aside, so its forms here are only metastable, and a route through rebuilt ones might have a lower top. For Si as an interstitial, or on a site beside an interstitial Ta atom, at the boundary: its highest hop along [1-10] moves 5 atoms at once, by 8.0 Å in all, in a cell only 9.3 Å wide, so its barrier may depend on that width.", "r²SCAN": -2.21, "PBEsol": -2.32, "RPBE": -2.22}, {"member": "Σ5 (310)[001] symmetric tilt boundary", "note": "For Si in place of Ta, with one Ta vacancy, at the boundary: at its highest point in either direction the two sides have sheared by 0.4 Å, which one defect couldn't do to a wide boundary, so that barrier may depend on the cell's width.", "r²SCAN": -2.21, "PBEsol": -2.41, "RPBE": -2.21}], "agreement": {"margin": 0.05, "all methods": {"on_each_member's_sign": {"agree": 3, "disagree": 0}, "on_each_pair's_order": {"agree": 2, "disagree": 0, "too_close_to_tell": 1}}, "PBEsol against r²SCAN": {"on_each_member's_sign": {"agree": 3, "disagree": 0}, "on_each_pair's_order": {"agree": 2, "disagree": 0, "too_close_to_tell": 1}, "mean_difference": -0.0933, "mean_absolute_difference_as_percent_of_the_mean_size": 7.0, "mean_absolute_difference_in_changes_between_members_as_percent_of_their_mean_size": 13.1}, "RPBE against r²SCAN": {"on_each_member's_sign": {"agree": 3, "disagree": 0}, "on_each_pair's_order": {"agree": 2, "disagree": 0, "too_close_to_tell": 1}, "mean_difference": -0.00333, "mean_absolute_difference_as_percent_of_the_mean_size": 0.2, "mean_absolute_difference_in_changes_between_members_as_percent_of_their_mean_size": 0.6}}}]}